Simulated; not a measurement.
{"series": "Ordered monolayers: R–PO(OH)₂ → RPO₃H* + ½ H₂; bare W(110); 2.83 molecules per nm²", "what_changes": "the tail", "about": "These values are gathered from the members' own records, and the series may have further members that aren't given here. A pair of members is compared in the methods that have both. The methods disagree on it if two put it in opposite orders, each by more than any stated margin, and it's otherwise too close to tell if one is within that margin. Signs are counted likewise. A percentage is null where the mean size is within the margin. Agreement between methods doesn't show that they're right.", "quantities": [{"quantity": "the energy of the equation, per molecule, in eV", "methods_and_checks": ["Plane-wave PAW DFT in VASP 6.6.1, at 0 K with no vibrations. rev-vdW-DF2 relaxed the structures, and r²SCAN+rVV10, optB88-vdW and BEEF-vdW are single points on those. These calculations missed our marks against measured monolayers, as their changes of work function are off by 69 to 87%, mostly too negative, and their energies are unchecked. A second, harder search of 55 random layers found a packing over 0.1 eV lower for 3 of them, by up to 0.3 eV (16%). It moved their changes of work function, which depend strongly on the packing, by about 0.14 eV (12%) on average, and by up to 1.6 eV."], "members": [{"member": "R = 1H,1H,2H,2H-perfluorohexyl", "rev-vdW-DF2": -2.85, "r²SCAN+rVV10": -3.11, "optB88-vdW": -3.17, "BEEF-vdW": -2.5}, {"member": "R = pentafluorophenyl", "note": "A ring has leant over, and binds the metal through its own carbons, so its values are unlike an upright layer's, which in BEEF-vdW is often the lower. A proton has passed between the cell's heads, which hold 0 and 2 acidic H, so the equation gives only their average form.", "rev-vdW-DF2": -3.58, "r²SCAN+rVV10": -3.97, "optB88-vdW": -3.62, "BEEF-vdW": -2.61}, {"member": "R = 1H,1H,2H,2H-perfluorodecyl", "rev-vdW-DF2": -3.02, "r²SCAN+rVV10": -3.33, "optB88-vdW": -3.57, "BEEF-vdW": -2.8}], "agreement": {"margin": 0.1, "all methods": {"on_each_member's_sign": {"agree": 3, "disagree": 0}, "on_each_pair's_order": {"agree": 2, "disagree": 1}}, "r²SCAN+rVV10 against rev-vdW-DF2": {"on_each_member's_sign": {"agree": 3, "disagree": 0}, "on_each_pair's_order": {"agree": 3, "disagree": 0}, "mean_difference": -0.32, "mean_absolute_difference_as_percent_of_the_mean_size": 10.2, "mean_absolute_difference_in_changes_between_members_as_percent_of_their_mean_size": 17.8}, "optB88-vdW against rev-vdW-DF2": {"on_each_member's_sign": {"agree": 3, "disagree": 0}, "on_each_pair's_order": {"agree": 2, "disagree": 0, "too_close_to_tell": 1}, "mean_difference": -0.303, "mean_absolute_difference_as_percent_of_the_mean_size": 9.6, "mean_absolute_difference_in_changes_between_members_as_percent_of_their_mean_size": 69.9}, "BEEF-vdW against rev-vdW-DF2": {"on_each_member's_sign": {"agree": 3, "disagree": 0}, "on_each_pair's_order": {"agree": 2, "disagree": 1}, "mean_difference": 0.513, "mean_absolute_difference_as_percent_of_the_mean_size": 16.3, "mean_absolute_difference_in_changes_between_members_as_percent_of_their_mean_size": 102.7}}}, {"quantity": "the change of work function, in eV", "methods_and_checks": ["Plane-wave PAW DFT in VASP 6.6.1, at 0 K with no vibrations. rev-vdW-DF2 relaxed the structures, and r²SCAN+rVV10, optB88-vdW and BEEF-vdW are single points on those. These calculations missed our marks against measured monolayers, as their changes of work function are off by 69 to 87%, mostly too negative, and their energies are unchecked. A second, harder search of 55 random layers found a packing over 0.1 eV lower for 3 of them, by up to 0.3 eV (16%). It moved their changes of work function, which depend strongly on the packing, by about 0.14 eV (12%) on average, and by up to 1.6 eV."], "members": [{"member": "R = 1H,1H,2H,2H-perfluorohexyl", "rev-vdW-DF2": -1.73, "r²SCAN+rVV10": -1.89, "optB88-vdW": -1.7, "BEEF-vdW": -1.62}, {"member": "R = pentafluorophenyl", "note": "A ring has leant over, and binds the metal through its own carbons, so its values are unlike an upright layer's, which in BEEF-vdW is often the lower. A proton has passed between the cell's heads, which hold 0 and 2 acidic H, so the equation gives only their average form.", "rev-vdW-DF2": 0.01, "r²SCAN+rVV10": -0.11, "optB88-vdW": 0.09, "BEEF-vdW": 0.18}, {"member": "R = 1H,1H,2H,2H-perfluorodecyl", "rev-vdW-DF2": -1.79, "r²SCAN+rVV10": -1.96, "optB88-vdW": -1.77, "BEEF-vdW": -1.68}], "agreement": {"margin": 0.3, "all methods": {"on_each_member's_sign": {"agree": 2, "disagree": 0, "too_close_to_tell": 1}, "on_each_pair's_order": {"agree": 2, "disagree": 0, "too_close_to_tell": 1}}, "r²SCAN+rVV10 against rev-vdW-DF2": {"on_each_member's_sign": {"agree": 2, "disagree": 0, "too_close_to_tell": 1}, "on_each_pair's_order": {"agree": 2, "disagree": 0, "too_close_to_tell": 1}, "mean_difference": -0.15, "mean_absolute_difference_as_percent_of_the_mean_size": 12.7, "mean_absolute_difference_in_changes_between_members_as_percent_of_their_mean_size": 2.8}, "optB88-vdW against rev-vdW-DF2": {"on_each_member's_sign": {"agree": 2, "disagree": 0, "too_close_to_tell": 1}, "on_each_pair's_order": {"agree": 2, "disagree": 0, "too_close_to_tell": 1}, "mean_difference": 0.0433, "mean_absolute_difference_as_percent_of_the_mean_size": 3.7, "mean_absolute_difference_in_changes_between_members_as_percent_of_their_mean_size": 3.3}, "BEEF-vdW against rev-vdW-DF2": {"on_each_member's_sign": {"agree": 2, "disagree": 0, "too_close_to_tell": 1}, "on_each_pair's_order": {"agree": 2, "disagree": 0, "too_close_to_tell": 1}, "mean_difference": 0.13, "mean_absolute_difference_as_percent_of_the_mean_size": 11.0, "mean_absolute_difference_in_changes_between_members_as_percent_of_their_mean_size": 3.3}}}]}